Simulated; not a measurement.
{"formula": "La4RuAu3", "space_group": "Pm", "property": "orbital make-up of the electronic states", "method": {"name": "r²SCAN, with Löwdin's projections of the states", "program": "our DFT code", "known_error": "In our tests on 61 crystals, our DFT code and VASP agreed within 0.05 eV on a centre and 1 point on a share nine times in ten, but another choice of orbitals often changes a share by 10 to 60% of itself, and typically moves a centre by 0.1 eV, or by 0.3 for an early metal's d and 0.7 for a metal's p."}, "notes": ["Our DFT code projects the states on free atoms' orbitals, made orthogonal by Löwdin's method, and our own script averages over energy, so counts and shares are approximate.", "A shell's centre is the mean energy of the middle 80% of its filled states, over all its element's atoms, and its marks are the means around their 10% and 90% points. Its count includes its share of the bonds, so a formally empty shell has one too.", "Energies are from the Fermi level, and states are counted down to −12 eV, or −17 for La 5d. A shell may have gaps between its marks, so its centre is a mean and needn't be a level. Weight in a distant band can pull a mark far out, and the centre too.", "Densities of states are of both spins, and are converged to about 5%, except beside narrow peaks and in dips. Those at the Fermi level are averaged over about 0.1 eV, so beside a steep edge they take in its tail.", "The rest of the states lies in shells that aren't named, such as most elements' outer s, or in no orbital, as between the atoms. Most metals' empty p shells aren't projected on, so their neighbours' counts and shares take in part of that weight.", "The d shell of La is wide enough to take in part of the neighbours' states, so its weight in the filled states and at the Fermi level can be too high.", "The f shell of La is empty in the free atom, so its count is mixed in from other states, and its weight in the filled states and at the Fermi level depends much on the projection.", "These states are calculated without spin–orbit coupling, which would split Au 5d."], "values": {"filled_shells": {"La 5d": {"electrons_per_atom": 2.2, "centre_eV": -2.18, "lower_mark_eV": -5.3, "upper_mark_eV": -0.3}, "La 4f": {"electrons_per_atom": 0.2, "centre_eV": -2.08, "lower_mark_eV": -5.1, "upper_mark_eV": -0.3}, "Ru 4d": {"electrons_per_atom": 7.4, "centre_eV": -1.89, "lower_mark_eV": -2.5, "upper_mark_eV": -1.2}, "Au 5d": {"electrons_per_atom": 9.5, "centre_eV": -5.02, "lower_mark_eV": -5.6, "upper_mark_eV": -4.3}}, "states_at_the_fermi_level_per_eV_per_atom": 0.76, "mean_states_per_eV_per_atom_in_ranges_from_the_fermi_level": {"−1.5 to 0 eV": 0.6, "−0.3 to 0 eV": 0.63, "0 to 0.3 eV": 0.66, "0 to 1.5 eV": 0.98}, "shares_at_the_fermi_level_percent": {"La 5d": 64, "La 4f": 6, "Ru 4d": 5, "Au 5d": 3, "the rest": 23}, "states_at_the_fermi_level_per_eV_per_atom_of_its_element": {"La 5d": 0.98, "La 4f": 0.088, "Ru 4d": 0.3, "Au 5d": 0.054}}, "structure": {"cell": {"a": 5.834, "b": 4.782, "c": 7.696, "beta": 92.89}, "sites": [["La", "1a", 0, 0, 0], ["La", "1a", 0.2498, 0, 0.5225], ["La", "1b", 0.5003, 0.5, 0.8651], ["La", "1b", 0.7194, 0.5, 0.3887], ["Ru", "1a", 0.6366, 0, 0.6453], ["Au", "1a", 0.5164, 0, 0.1508], ["Au", "1b", -0.0076, 0.5, 0.7376], ["Au", "1b", 0.2104, 0.5, 0.2261]], "relaxed_in": "r²SCAN", "starting_structure": "a guess, made by putting other elements into another crystal's structure, and relaxing or resizing it with learned potentials"}, "ground_state": {"method": "r²SCAN", "program": "our DFT code", "energy_above_hull_meV_per_atom": 0, "magnetic_order": "none"}, "notes_on_the_results": {"notes": ["Within 1.5 eV of the Fermi level the density of states, per eV and atom and averaged over about 0.1 eV, is highest (1.46) at +1.35 eV. Within 1.5 eV of the Fermi level it is lowest (0.26) at −1.00 eV."]}, "run_times": {"this_property": ["Our DFT code, r²SCAN single point with density of states (8 atoms, 240 k-points, 1,386-point k-mesh for the density of states): 89 s on 16 vCPUs (AMD EPYC)."]}}